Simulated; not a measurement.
{"series": "Adsorption of HCl on anatase TiO₂(001)", "what_changes": "how the surface is ended", "about": "These values are gathered from the members' own records, and the series may have further members that aren't given here. A pair of members is compared in the methods that have both. The methods disagree on it if two put it in opposite orders, each by more than any stated margin, and it's otherwise too close to tell if one is within that margin. Signs are counted likewise. A percentage is null where the mean size is within the margin. Agreement between methods doesn't show that they're right.", "quantities": [{"quantity": "adsorption energy, in eV", "methods_and_checks": ["Plane-wave PAW DFT, with one adsorbate in a periodic slab's cell. A learned potential proposed the poses, r²SCAN+rVV10 relaxed the best, and the other functionals took its lowest structure, which they relaxed again on metals and left as it was elsewhere, so another form may be lower in them. Each value is for the lowest structure found in which the adsorbate stays whole, counted from the clean slab and the free adsorbate, and is negative for binding. A member that reacted in every start, or in effect in its lowest structure, is missing. Reactions weren't searched for and no barrier was calculated, so a member with no remark on a lower product may be only metastable too. Members can also differ in their cell, as each one's coverage shows, and unlike surfaces in their slab's thickness and in how fully they're ended."], "members": [{"member": "bare anatase TiO₂(001)", "note": "0.8 per nm²; Cl bonded to the surface's Ti at 2.62 Å, with 1 Ti–O bond of the slab opened; counted from a metastable form of the clean slab; the search also met a lower product of a reaction, at -2.29 eV in r²SCAN+rVV10; its class is unchecked against measurements", "r²SCAN+rVV10": -0.43, "rev-vdW-DF2": -0.36, "RPBE-D3": -0.34, "HSE06-D3": -0.55, "ωB97M-V": -0.45}, {"member": "fluorinated anatase TiO₂(001), with 4.7 terminal F per nm²", "note": "0.8 per nm²; Cl bonded to the surface's Ti at 2.59 Å, hydrogen-bonded; its class is unchecked against measurements", "r²SCAN+rVV10": -0.47, "rev-vdW-DF2": -0.32, "RPBE-D3": -0.14, "HSE06-D3": -0.29, "ωB97M-V": -0.36}, {"member": "hydroxylated anatase TiO₂(001), with 4.7 terminal OH per nm²", "note": "0.8 per nm²; hydrogen-bonded; its class is unchecked against measurements", "r²SCAN+rVV10": -0.53, "rev-vdW-DF2": -0.49, "RPBE-D3": -0.47, "HSE06-D3": -0.54, "ωB97M-V": -0.38}], "agreement": {"margin": 0.05, "all methods": {"on_each_member's_sign": {"agree": 3, "disagree": 0}, "on_each_pair's_order": {"agree": 0, "disagree": 1, "too_close_to_tell": 2}}, "rev-vdW-DF2 against r²SCAN+rVV10": {"on_each_member's_sign": {"agree": 3, "disagree": 0}, "on_each_pair's_order": {"agree": 2, "disagree": 0, "too_close_to_tell": 1}, "mean_difference": 0.0867, "mean_absolute_difference_as_percent_of_the_mean_size": 18.2, "mean_absolute_difference_in_changes_between_members_as_percent_of_their_mean_size": 110.0}, "RPBE-D3 against r²SCAN+rVV10": {"on_each_member's_sign": {"agree": 3, "disagree": 0}, "on_each_pair's_order": {"agree": 2, "disagree": 0, "too_close_to_tell": 1}, "mean_difference": 0.16, "mean_absolute_difference_as_percent_of_the_mean_size": 33.6, "mean_absolute_difference_in_changes_between_members_as_percent_of_their_mean_size": 270.0}, "HSE06-D3 against r²SCAN+rVV10": {"on_each_member's_sign": {"agree": 3, "disagree": 0}, "on_each_pair's_order": {"agree": 1, "disagree": 0, "too_close_to_tell": 2}, "mean_difference": 0.0167, "mean_absolute_difference_as_percent_of_the_mean_size": 21.7, "mean_absolute_difference_in_changes_between_members_as_percent_of_their_mean_size": 300.0}, "ωB97M-V against r²SCAN+rVV10": {"on_each_member's_sign": {"agree": 3, "disagree": 0}, "on_each_pair's_order": {"agree": 0, "disagree": 1, "too_close_to_tell": 2}, "mean_difference": 0.08, "mean_absolute_difference_as_percent_of_the_mean_size": 19.6, "mean_absolute_difference_in_changes_between_members_as_percent_of_their_mean_size": 170.0}}}]}